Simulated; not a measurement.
{"material": "P6₃/mmc Cr₂AlC(0001) on Pmc2₁ ScAlN₂(100) [wurtzite (11-20)]", "family": "metals on semiconductors and insulators", "design": {"substrate": "ScAlN2", "film": "Cr2AlC", "fit": 1}, "method": "One abrupt interface between two stoichiometric slabs in vacuum, at 0 K, with the film strained to the substrate. Indices are on the axes of each space group's standard setting. Each crystal was relaxed beforehand in r²SCAN+rVV10 in VASP. The learned potential PET-MAD ranked its faces and endings, and with D3 chose the arrangement, and but for magnetic metals and some other magnets set the film's thinning and inner displacements and each slab's far face, which DFT holds as they are. r²SCAN+rVV10 in our DFT code (PAW, 480 eV, dipole correction) relaxed up to 6 Å on each side of the interface, and the same atoms of each slab alone, for up to three pairs of endings. The values are those of the pair with the highest work of separation less the cost of its two cuts, which is the potential's less what the bare slabs gain in DFT. Band edges are those of the unstrained bulk crystals in HSE06, plus any spin–orbit shift from r²SCAN in VASP, lined up by the atoms' potentials in each slab's middle, and followed to the interface along any field there.", "check_against_measurements": {"summary": "The barriers were compared with published measurements on 249 pairs, whatever face was measured and with a pair's two barriers related by its measured gap, and were 0.45 eV off for electrons and 0.53 for holes (root mean square), with the largest misses on wide gaps. Their differences between two substrates under one metal beat predicting none, though for electrons only narrowly without the gaps of over 5 eV, but those between two metals on one substrate didn't: they were 0.44 eV off against 0.38, though 70% of those measured at 0.2 eV or more had the right sign. The works were compared with those of 62 pairs, mostly from liquid drops on ceramics or glass and then raised by 28% (the median by which the solid metals' calculated surface energies exceed their liquids' measured surface tensions), and were 0.76 J/m² too high on average, most of all on nitrides, SiC and diamond, and their differences were worse than predicting none (1.04 against 0.54 J/m²). The dipole is unchecked. Where two metals' barriers were calculated to differ by 0.65 eV or more, the measured difference was typically a third of that, so a ranking of metals is the calculation's, and may not hold in real contacts. The 25 electron barriers that were calculated at 0.6 eV or less, with 1.5 eV or more for holes, were 0.5 eV too low on average. About a fifth of the library was added after this comparison: most of its magnets, ordered alloys and semimetals, every crystal of over 24 atoms, and those with Pr, Nd or a noble gas. Eleven electron barriers with those metals, seven of them Cr's, were then 0.77 eV off, or 0.43 without Cr on BN, which was 2.2 eV too low. Three more were stopped unfinished.", "properties": {"electron barrier": {"bar": "missed, with an error in a change of substrate of 0.63 eV, against a bar of 0.40 and 1.31 for predicting no change", "least_change_taken_as_resolved": "0.65 eV"}, "hole barrier": {"bar": "missed, with an error in a change of substrate of 0.80 eV, against a bar of 0.40 and 1.71 for predicting no change", "least_change_taken_as_resolved": "0.8 eV"}}, "failed": {"a barrier's change between two metals on one substrate": "an error of 0.44 eV, against a bar of 0.40 and 0.38 for predicting no change", "work of separation": "an error in a change of 1.04 J/m², against a bar of 0.45 and 0.54 for predicting no change"}}, "known_limit": "Against measurements of liquid metals on crystals with a gap, this method's works of separation did worse than predicting no change. They are those of ideal, clean faces, and can be many times the measured ones, above all on diamond, SiC and nitrides.", "warnings": ["Under this face, ScAlN₂'s ordered cell has planes with unlike shares of Sc and Al, where a random alloy's are alike. So its bare levels and the values belong to this ordering and ending, and needn't be the alloy's.", "Cr₂AlC is taken to have no magnetic order, and so has no spin here, whether or not r²SCAN would give it a moment.", "ScAlN₂ is a small ordered cell, which stands for a crystal whose mixed atoms are usually disordered. Its gap and band edges may differ from a random one's by a few tenths of an eV.", "Nothing tests how far the two crystals would react in time, or whether this interface could be grown. Other faces, endings or oxygen contents can give very different values."], "caution": "Some of these results are doubtful; see the notes after them.", "substrate": {"formula": "ScAlN2", "space_group": "Pmc2_1", "lattice_lengths_A": [3.322, 5.916, 4.934], "face": "(100)", "cells_in_the_ending": 1, "outer_planes_before_relaxing": "Al₂N₂, Sc₂N₂ at 1.7 Å", "on_the_relaxed_bare_face": "each element's outermost atom lies at a depth of 0.0 Å for N, 0.3 Å for Al and 1.6 Å for Sc", "hse06_gap_eV": 4.21, "r2scan_rvv10_gap_without_spin_orbit_coupling_eV": 3.37, "spin_orbit_coupling_included": false, "bare_ionisation_energy_eV": 6.84, "bare_electron_affinity_eV": 2.63}, "film": {"formula": "Cr2AlC", "space_group": "P6_3/mmc", "lattice_lengths_A": [2.824, 2.824, 12.603], "face": "(0001)", "cells_in_the_ending": 1, "outer_planes_before_relaxing": "Cr, C at 1.1 Å, Cr at 2.1 Å", "on_the_relaxed_bare_face": "each element's outermost atom lies at a depth of 0.0 Å for Cr, 1.0 Å for C and 4.1 Å for Al", "note": "The lattice lengths are the unstrained crystal's, and the bare levels the strained film's.", "bare_work_function_eV": 4.65}, "fit": "4 cells of Cr₂AlC(0001) on 1 of ScAlN₂(100), with [1-100] along [001], in 29.2 Å² and 80 atoms; the film is strained by +4.7% and +0.9% in the plane and −2.3% along its normal", "values": {"electron_barrier_eV": 1.11, "hole_barrier_eV": 3.1, "work_of_separation_J_per_m2": 3.11, "shortest_distance_across_A": 2.1, "interface_dipole_eV": 0.91}, "standard_errors": {"work_of_separation_J_per_m2": 0.03, "electron_barrier_eV": 0.35, "hole_barrier_eV": 0.35, "interface_dipole_eV": 0.41, "shortest_distance_across_A": 0.11}, "definitions": {"electron_barrier_eV": "The substrate's conduction edge less the Fermi level.", "hole_barrier_eV": "The Fermi level less the substrate's valence edge.", "work_of_separation_J_per_m2": "The energy to part the interface into two relaxed slabs, with the film still strained.", "shortest_distance_across_A": "The shortest distance between an atom of the substrate and one of the film.", "interface_dipole_eV": "How far joining raises the film's levels against the substrate's, from where a common vacuum level puts them.", "standard_errors": "Rough allowances for tied endings, a field in a slab, charge in r²SCAN's bands or a semimetal's gap on the k-mesh. They aren't statistical, and leave out the method's own error."}, "search": ["the learned potential PET-MAD, with D3's dispersion, relaxed 64 placings of 4 pairs of endings, and has a work of separation of 3.41 J/m² for this one", "ScAlN₂ ends, before relaxing and in one cell of its face, in Al₂N₂, Sc₂N₂ at 1.7 Å", "Cr₂AlC ends, before relaxing and in one cell of its face, in Cr, C at 1.1 Å, Cr at 2.1 Å", "ScAlN₂'s indices are on its ordered cell's axes, and its (100) is the (11-20) face of its parent wurtzite"], "other_endings": ["in the same DFT with Cr₂AlC ending in Al, Cr at 2.1 Å, which ranks 0.04 J/m² behind: electron barrier 1.81 eV, hole barrier 2.40 eV, dipole +0.10 eV and work of separation 3.04 J/m², with a bare work function of 4.53 eV for Cr₂AlC and Al–N nearest across (its joined cell's furthest atom, of Al, moved 0.19 Å)", "in the same DFT with ScAlN₂ ending in Sc₂N₂, Al₂N₂ at 1.7 Å, which ranks 0.82 J/m² behind: electron barrier 2.12 eV, hole barrier 2.09 eV, dipole +2.81 eV and work of separation 2.29 J/m², with a bare ionisation energy of 3.92 eV for ScAlN₂ and Cr–N nearest across (its joined cell's furthest atom, of Cr, moved 0.34 Å; less sure, for states deep in a bare slab's gap)", "another pair of endings ties with the first, in this ranking or in the potential's alone, so its values could have come first"], "bonding": "shortest distance across 2.10 Å (Cr–N, the film's atom first); contacts within 1.17 times their covalent radii and 0.7 Å of both atoms' shortest: Cr–N 20.6 per nm² at 2.10–2.17 Å, Cr–Al 20.6 per nm² at 2.44–2.73 Å", "structure": {"cell_A": [[4.934, 0.0, 0.0], [0.0, 5.916, 0.0], [0.0, 0.0, 44.8]], "symbols": "Sc Sc N N Al Al N N Sc Sc N N Al Al N N Sc Sc N N Al Al N N Sc Sc N N Al Al N N Sc Sc N N Al Al N N Sc Sc N N Al Al N N Al Cr C Cr Al Cr C Cr Al Cr C Cr Al Cr C Cr Al Cr C Cr Al Cr C Cr Al Cr C Cr Al Cr C Cr", "substrate_atoms": 48, "positions_from_the_learned_potential_A": [[4.9, 4.91, 7.22], [2.43, 1.01, 7.22], [2.08, 4.94, 7.35], [4.54, 0.98, 7.35], [2.52, 3.93, 8.9], [0.05, 1.99, 8.9], [4.42, 3.79, 8.86], [1.95, 2.12, 8.86], [4.92, 4.88, 10.56], [2.45, 1.04, 10.56], [2.15, 4.83, 10.59], [4.62, 1.09, 10.58], [2.56, 3.9, 12.22], [0.09, 2.01, 12.22], [4.44, 3.78, 12.22], [1.97, 2.13, 12.22], [4.93, 4.88, 13.88], [2.46, 1.04, 13.88], [2.16, 4.83, 13.88], [4.63, 1.09, 13.88], [2.56, 3.9, 15.54], [0.09, 2.01, 15.54], [4.44, 3.78, 15.54], [1.97, 2.13, 15.54], [4.93, 4.88, 17.21], [2.46, 1.04, 17.21], [2.16, 4.83, 17.21], [4.63, 1.09, 17.21], [2.56, 3.9, 18.87], [0.09, 2.01, 18.87], [4.44, 3.78, 18.87], [1.97, 2.13, 18.87], [4.93, 4.88, 20.53], [2.46, 1.04, 20.53], [2.16, 4.83, 20.53], [4.63, 1.09, 20.53], [2.55, 3.89, 22.13], [0.08, 2.03, 22.13], [4.43, 3.81, 22.26], [1.97, 2.1, 22.26], [4.86, 4.88, 23.95], [2.39, 1.04, 23.95], [2.08, 4.85, 23.7], [4.55, 1.06, 23.7], [2.43, 4.02, 25.28], [4.9, 1.88, 25.28], [4.26, 3.67, 25.72], [1.79, 2.25, 25.72], [1.86, 5.19, 37.58], [1.04, 0.74, 35.45], [0.22, 5.18, 34.43], [1.87, 5.18, 33.37], [1.07, 0.74, 31.31], [1.87, 5.19, 29.22], [0.26, 5.22, 28.19], [1.1, 0.85, 27.21], [1.86, 2.23, 37.58], [1.04, 3.7, 35.45], [0.22, 2.22, 34.43], [1.87, 2.22, 33.37], [1.06, 3.7, 31.31], [1.88, 2.23, 29.25], [0.2, 2.21, 28.28], [0.9, 3.65, 27.15], [4.33, 0.75, 37.58], [3.5, 2.22, 35.45], [2.69, 0.74, 34.43], [4.34, 0.74, 33.37], [3.53, 2.22, 31.31], [4.33, 0.74, 29.22], [2.73, 0.71, 28.19], [3.41, 2.29, 27.17], [4.33, 3.71, 37.58], [3.5, 5.18, 35.45], [2.69, 3.7, 34.43], [4.34, 3.7, 33.37], [3.53, 5.18, 31.31], [4.34, 3.7, 29.26], [2.66, 3.71, 28.27], [3.57, 5.07, 27.2]], "relaxed_positions_A": [[4.9, 4.91, 7.22], [2.43, 1.01, 7.22], [2.08, 4.94, 7.35], [4.54, 0.98, 7.35], [2.52, 3.93, 8.9], [0.05, 1.99, 8.9], [4.42, 3.79, 8.86], [1.95, 2.12, 8.86], [4.92, 4.88, 10.56], [2.45, 1.04, 10.56], [2.15, 4.83, 10.59], [4.62, 1.09, 10.58], [2.56, 3.9, 12.22], [0.09, 2.01, 12.22], [4.44, 3.78, 12.22], [1.97, 2.13, 12.22], [4.93, 4.88, 13.88], [2.46, 1.04, 13.88], [2.16, 4.83, 13.88], [4.63, 1.09, 13.88], [2.56, 3.9, 15.54], [0.09, 2.01, 15.54], [4.44, 3.78, 15.54], [1.97, 2.13, 15.54], [4.93, 4.88, 17.21], [2.46, 1.04, 17.21], [2.16, 4.83, 17.21], [4.63, 1.09, 17.21], [2.56, 3.9, 18.87], [0.09, 2.01, 18.87], [4.44, 3.78, 18.87], [1.97, 2.13, 18.87], [4.93, 4.88, 20.53], [2.46, 1.04, 20.53], [2.16, 4.83, 20.53], [4.63, 1.09, 20.53], [2.56, 3.88, 22.13], [0.09, 2.04, 22.13], [4.45, 3.82, 22.24], [1.98, 2.1, 22.24], [4.86, 4.89, 23.98], [2.39, 1.02, 23.98], [2.09, 4.85, 23.68], [4.55, 1.06, 23.68], [2.41, 4.04, 25.28], [4.88, 1.87, 25.28], [4.25, 3.67, 25.71], [1.78, 2.25, 25.71], [1.86, 5.19, 37.59], [1.03, 0.74, 35.46], [0.22, 5.18, 34.44], [1.87, 5.18, 33.38], [1.06, 0.73, 31.33], [1.88, 5.17, 29.2], [0.27, 5.24, 28.17], [1.16, 0.88, 27.19], [1.86, 2.23, 37.59], [1.03, 3.7, 35.46], [0.22, 2.22, 34.44], [1.87, 2.22, 33.38], [1.08, 3.72, 31.33], [1.87, 2.22, 29.29], [0.21, 2.2, 28.28], [0.89, 3.62, 27.14], [4.33, 0.75, 37.59], [3.5, 2.22, 35.46], [2.68, 0.75, 34.44], [4.34, 0.74, 33.38], [3.55, 2.21, 31.33], [4.35, 0.75, 29.2], [2.74, 0.69, 28.18], [3.38, 2.31, 27.15], [4.33, 3.71, 37.59], [3.5, 5.18, 35.46], [2.68, 3.7, 34.44], [4.34, 3.7, 33.38], [3.53, 5.2, 31.33], [4.34, 3.7, 29.29], [2.67, 3.73, 28.28], [3.62, 5.04, 27.19]], "largest_force_eV_per_A": 0.065}, "notes_on_the_results": {"warnings": ["The slab of ScAlN₂ carries a field, by which its levels are put 0.43 eV lower at the interface than in its middle. The values are less sure for that."]}, "run_times": ["structure search with the learned potential PET-MAD and D3 (80 atoms): 215 s on 16 vCPUs (AMD EPYC).", "r²SCAN+rVV10 potentials and edges of a bulk crystal in our DFT code (8 atoms): 4 s on 16 vCPUs (AMD EPYC).", "HSE06 band edges of a bulk crystal in our DFT code (8 atoms): 5 s on 16 vCPUs (AMD EPYC).", "r²SCAN+rVV10 relaxation of a slab in our DFT code, 7 runs (32 to 80 atoms): 40 to 325 s each on 16 vCPUs (Intel Xeon).", "r²SCAN+rVV10 single point of a slab in our DFT code, 7 runs (32 to 80 atoms): 22 to 207 s each on 16 vCPUs (AMD EPYC, Intel Xeon)."]}